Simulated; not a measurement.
{"reaction": "RhCl(CO)2 + SiHCl3 → RhH(SiCl3)Cl(CO)2", "what": "Oxidative addition in the gas: the metal inserts into the Si–H bond of SiHCl3.", "about": "One reaction of two uncharged molecules in the gas. The first is a precursor for atomic layer or chemical vapour deposition, a fragment of one or the product of its earlier exchanges, and the other a co-reactant, etchant, by-product or radical that it may meet. Such reactions run where doses overlap, and are only analogues of those on a surface. The reaction was listed by rule, so the same pair may react faster in another way, and its molecules may never have been made. Each is taken as a monomer, though some, such as BH3 and many of Al's, dimerise. Formulas show which atoms are joined, and no multiple bonds.", "method": {"program": "PySCF 2.15.1, in Gaussian basis sets with density fitting. Elements beyond Kr have scalar-relativistic core potentials, and lighter ones no relativity.", "search": "The learned potential OrbMol-v2 searched each molecule's shapes, conformers and spins. It sought the path from random guesses with the bonds half made, and by drawing the free molecules together, and followed each saddle down on both sides. Isomers of one complex are taken to interconvert freely.", "structures": "The lowest few forms of each molecule and the lowest path's saddles were relaxed in ωB97X-D3(BJ), in def2-TZVP with def2-SVP on C and H. So were that path's intermediates, and the reactants' complex and the deepest one where the potential binds them by over 34 kJ/mol, in one whole spin. That functional also gave the harmonic vibrations (by finite differences), the dipoles, the Mayer bond orders and the Hirshfeld charges, whose free atoms are spherical, spin-restricted Hartree–Fock ones.", "energies": "Single points on those structures in def2-TZVPD, with no counterpoise correction. ωB97M-V is the main method, and each molecule has the spin that is lowest in it. Open shells are unrestricted, and so is a singlet saddle, pair's complex or molecule with a partly filled d shell, where ωB97X-D3(BJ) finds that lower. Those states were tested for stability only in that functional, from which the others start. The d⁰ molecules of Cr, Ru and Os were tested too, unless a doubt says otherwise, but are taken as open shells only where all four functionals prefer that by 8 kJ/mol or more, since exact exchange favours it. Other singlet molecules are restricted and untested. r²SCAN has no exact exchange, and usually puts barriers too low. Spin–orbit coupling is left out, but for the levels of free O, OH and halogen atoms, which are from separate first-order PBE0 runs in our DFT code.", "CCSD(T)": "On restricted Hartree–Fock orbitals with a frozen core, in def2-TZVPP, plus MP2's change on going to def2-QZVPP. It isn't extrapolated to a complete basis. Transition metals' outer s and p shells, and the d shells of Ga to Br and In to I, are correlated in these valence bases with no counterpoise correction, which overbinds their saddles and complexes (by up to 26 kJ/mol, or 39%, in a few tests in MP2).", "thermal_terms": "Ideal gases at 1 bar, of rigid rotors with unscaled harmonic vibrations, each in one conformer. The entropy of modes under about 100 cm⁻¹ is damped by Grimme's formula. All the methods share these terms.", "rates": "Transition-state theory from the free reactants over each saddle, with Eckart's tunnelling. That is in series with their meeting, as hard spheres 5 Å across, and with the products' parting, by detailed balance with such a meeting (or for a single product, with its falling apart at kT/h). They're forward rates, in the limit of high pressure, with any complex in a steady state. An error of 10 kJ/mol changes one eightfold at 300 °C. The shared entropies' error can be tenfold too, and isn't in the spread."}, "known_errors": ["Against measurements on small molecules, ωB97M-V missed three of our five marks. Its reaction enthalpies are off by 7 kJ/mol on average (8%) in 27 cases with no transition metal, which passed, and by 20 (24%) in 14 with one, which missed. Its 16 rates of abstraction are off threefold on average, which passed. Its 12 other rates are off twentyfold, and their changes between like cases by 106%, which missed. The worst are its only two of transition metals: Ti(NMe2)4 with NH3 is ten million times too slow, for no known reason, and Fe(CO)4 with H2, which changes spin, 20,000 times too fast. Its 20 activation energies are off by 7 kJ/mol (42%), which missed. In that order CCSD(T), which lacks that Ti case, is off by 6%, 16%, elevenfold, eightfold and 21%. Four more cases have no calculated rate. Nearly all the rates are of silanes and germanes, and none is of Mo, W, Ru, Rh or Ir, nor of an exchange between centres, a silylation, an addition to an oxo or a transfer of O.", "In 47 random cases with a rate, most of them small, a separate search from other random starts gave one over ten times higher in 1 (2%), by 300,000 times, and over ten times lower in 2.", "DFT refines only the potential's lowest saddle for a stage, unless that fails. "], "molecules": {"RhCl(CO)2": {"spin": "singlet", "charges_e": ["Rh +0.27"], "dipole_D": 3.4, "symmetry_number": 1}, "SiHCl3": {"spin": "singlet", "reacting_bonds": ["Si–H 1.47 Å, order 0.94"], "charges_e": ["Si +0.35"], "dipole_D": 0.83, "symmetry_number": 3}, "RhH(SiCl3)Cl(CO)2": {"spin": "singlet", "reacting_bonds": ["Rh–Si 2.26 Å, order 1.02", "Rh–H 1.56 Å, order 0.75"], "charges_e": ["Rh +0.19"], "dipole_D": 2.49, "symmetry_number": 1}}, "the_parted_bond_in_the_product": "Si–H 2.02 Å, order 0.21", "reaction_enthalpy_at_298_K_kJ_mol": {"ωB97M-V": -97.8, "PW6B95-D3(BJ)": -84.0, "PBE0-D3(BJ)": -90.2, "r²SCAN-D4": -89.7, "CCSD(T)": -96.7, "range": "13.8 kJ/mol, 15% of their mean size", "signs": "agree"}, "of_which_zero_point_kJ_mol": 1.6, "reaction_entropy_at_298_K_J_mol_K": -174.7, "ωB97M-V_reaction_free_energy_at_1_bar_kJ_mol": {"100 °C": -31.6, "200 °C": -13.0, "300 °C": 5.6, "400 °C": 24.1}, "paths": [{"whole_spin": "singlet", "tries": 64, "path": "The lowest found. A lower one may exist.", "stages": [{"no_barrier": "On the potential the free reactants can fall together into the product with no barrier. ωB97X-D3(BJ) single points at 23 places on that approach, from +1 to -108 kJ/mol over those molecules in their lowest spins, show none over 4 kJ/mol, though one between two of them wouldn't show, and that functional and basis tend to bind more than ωB97M-V does."}], "lowest_complexes_found": [{"what": "the reactants' complex", "enthalpy_over_the_free_reactants_at_298_K_kJ_mol": {"ωB97M-V": -63.9, "PW6B95-D3(BJ)": -60.6, "PBE0-D3(BJ)": -59.2, "r²SCAN-D4": -57.2, "range": "6.7 kJ/mol, 11% of their mean size", "signs": "agree"}, "entropy_at_298_K_J_mol_K": -165.4, "parting": ["Si–H 1.46 Å, order 0.95"], "forming": ["Rh–Si 3.53 Å, order 0.00", "Rh–H 4.06 Å, order 0.00"], "other_bonds_between_the_two": ["Rh–Cl 2.46 Å, order 0.36"], "charge_on_the_first_reactants_atoms_e": -0.14}]}], "rates": {"no_saddle": "The methods enter only by the reaction's free energy, so their agreement says nothing of the rate's error.", "°C": [100, 200, 300, 400], "log10_rate_constant_cm3_per_molecule_and_s": {"ωB97M-V": [-9.6, -9.6, -9.5, -9.5], "PW6B95-D3(BJ)": [-9.6, -9.6, -9.5, -9.6], "PBE0-D3(BJ)": [-9.6, -9.6, -9.5, -9.5], "r²SCAN-D4": [-9.6, -9.6, -9.5, -9.5], "CCSD(T)": [-9.6, -9.6, -9.5, -9.5], "range": [0.0, 0.0, 0.0, 0.1]}, "ωB97M-V_log10_chance_per_collision": [0.0, 0.0, 0.0, 0.0], "ωB97M-V_limited_at_300_°C_by": "the reactants' meeting, so this is only a ceiling, and the need to line up can make the real rate far lower"}, "doubts": ["A single product has to lose its energy in collisions, so at a reactor's low pressure the rate can be far lower, or the product may fall apart in another way."], "run_times": ["search over shapes, conformers and spins, with the learned potential OrbMol-v2, 3 runs (5 to 11 atoms): 15 to 61 s each on 4 vCPUs (AMD EPYC).", "ωB97X-D3(BJ) relaxations and vibrations, and single points in four functionals, in PySCF, 2 runs (6 to 11 atoms): 1,242 to 1,873 s each on 16 vCPUs (AMD EPYC).", "ωB97X-D3(BJ) relaxations and vibrations, and single points in four functionals, in PySCF (5 atoms): 83 s on 8 vCPUs (Intel Xeon).", "search for a reaction's path, with the learned potential OrbMol-v2 (11 atoms): 209 s on 16 vCPUs (AMD EPYC).", "ωB97X-D3(BJ) single points along a path, in PySCF (11 atoms): 1,571 s on 16 vCPUs (Intel Xeon).", "ωB97X-D3(BJ) relaxation of a complex, its vibrations, and single points in four functionals, in PySCF (11 atoms): 1,405 s on 16 vCPUs (AMD EPYC).", "CCSD(T) in a triple-zeta basis, and MP2 in that and a quadruple-zeta one, in PySCF (6 atoms): 564 s on 8 vCPUs (AMD EPYC).", "CCSD(T) in a triple-zeta basis, and MP2 in that and a quadruple-zeta one, in PySCF (5 atoms): 143 s on 4 vCPUs (AMD EPYC).", "CCSD(T) in a triple-zeta basis, and MP2 in that and a quadruple-zeta one, in PySCF (11 atoms): 3,165 s on 32 vCPUs (AMD EPYC)."]}